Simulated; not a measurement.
{"title": "Ordered monolayers of R–PO(OH)₂ (R = octyl) on bare ZrN(100)", "method": "Plane-wave PAW DFT in VASP 6.6.1, at 0 K with no vibrations. rev-vdW-DF2 relaxed the structures, and r²SCAN+rVV10, optB88-vdW and BEEF-vdW are single points on those. The three vdW-DFs use VASP's recommended PAW datasets at 500 eV, and r²SCAN+rVV10 harder ones at 600 eV. The single points have real-space projectors, a dipole correction and on a metal a finer mesh of k-points than the relaxations. Smearing is Gaussian, of 0.15 eV on a metal and otherwise 0.03, and energies are extrapolated to none. At each density, rigid molecules with extended chains were packed from random starts, the learned potential PET-MAD-S with D3 relaxed and varied the best of those, and DFT relaxed the lowest few. The free molecule is the lowest of up to four conformers, with its chain extended. A second search on the potential began from the lowest arrangements of the heads and their protons that it had found with ethyl tails.", "known_errors": "This kind of calculation missed our marks against measured monolayers, each of which was compared at its measured density, or else at the one with the lowest energy per molecule. For 33 layers the change of work function was off by 0.5 to 0.6 eV (69 to 87%, by the functional), mostly too negative, which is about as poor as guessing one value. Only 8 of those were measured from a clean face, and there rev-vdW-DF2 was off by 0.4 eV (56%). The tilts of 22 were off by 23° (109%), mostly too large. The thicknesses of 13 were off by 18%, and the densities of 18 by 19%, both mostly too small. The energies are unchecked. A second, harder search of 55 random layers found a packing over 0.1 eV lower for 3 of them, by up to 0.3 eV (16%). It moved their changes of work function, which depend strongly on the packing, by about 0.14 eV (12%) on average, and by up to 1.6 eV. Finer k-points moved 16 layers' energies by at most 0.02 eV (0.3% on average). The layer is a perfect crystal with at most three molecules in its cell, on a flat face. So small a cell can space the heads unevenly, which overstates a layer's crowding. A real layer has disordered chains, domains and pinholes, and may rebuild the face, as thiolates do on Cu, Ag and Au by binding adatoms. The search started from the stated form of the head, with acidic protons free to move, so another form may be lower. No barrier to forming the layer, or to its falling apart, was calculated. The energies leave out the entropy that a gas loses on binding, and any solvent, so they don't by themselves say which density forms. ", "face": {"name": "bare ZrN(100)", "made": "The slab was cut from the bulk crystal, with 4 atomic layers. The lowest 2 are held at the bulk's places. It keeps the lattice constants of r²SCAN+rVV10, and was relaxed again in each layer's own cell.", "known_error": "This slab is thin: with four more planes, one layer's change of work function went from 0.13 to 0.28 eV, and the energy moved by at most 0.05 eV (4%)."}, "molecule": {"formula": "C₈H₁₉O₃P", "smiles": "OP(=O)(O)CCCCCCCC", "R": "octyl"}, "equation": "R–PO(OH)₂ → RPO₃H* + ½ H₂", "notation": "* marks what is on the face, and a negative energy is downhill from the clean face and the gas. A tilt is from the face's normal, and the thickness runs from the clean face's highest atom to each molecule's highest, both other than H, and is averaged over the cell's molecules. The change of work function is that of the vacuum level over the face, against that under the slab.", "layers": [{"molecules_per_nm²": 4.77, "area_per_molecule_Å²": 21.0, "molecules_in_the_cell": 1, "k_points": "9×9", "energy_of_the_equation_per_molecule_eV": {"rev-vdW-DF2": -4.44, "r²SCAN+rVV10": -4.78, "optB88-vdW": -4.96, "BEEF-vdW": -4.03}, "energy_per_area_in_rev-vdW-DF2_eV_per_nm²": -21.2, "change_of_work_function_eV": {"rev-vdW-DF2": 0.19, "r²SCAN+rVV10": 0.34, "optB88-vdW": 0.23, "BEEF-vdW": 0.27}, "work_function_of_the_clean_slab_eV": {"rev-vdW-DF2": 2.73, "r²SCAN+rVV10": 2.28, "optB88-vdW": 2.71, "BEEF-vdW": 2.72}, "tilt_of_each_tail_degrees": [26], "thickness_Å": 12.4, "gauche_bonds_within_the_cell's_tails": 0, "each_molecule's_bonds_to_the_face_Å": ["O–Zr 2.14, O–Zr 2.25"], "packings_relaxed_with_the_potential": 239, "DFT's_other_packings_above_it_eV_per_molecule": [0.02, 0.02]}, {"molecules_per_nm²": 3.82, "area_per_molecule_Å²": 26.2, "molecules_in_the_cell": 2, "k_points": "4×9", "energy_of_the_equation_per_molecule_eV": {"rev-vdW-DF2": -4.43, "r²SCAN+rVV10": -4.76, "optB88-vdW": -4.93, "BEEF-vdW": -3.98}, "energy_per_area_in_rev-vdW-DF2_eV_per_nm²": -16.9, "change_of_work_function_eV": {"rev-vdW-DF2": 0.26, "r²SCAN+rVV10": 0.39, "optB88-vdW": 0.3, "BEEF-vdW": 0.34}, "work_function_of_the_clean_slab_eV": {"rev-vdW-DF2": 2.73, "r²SCAN+rVV10": 2.29, "optB88-vdW": 2.7, "BEEF-vdW": 2.7}, "tilt_of_each_tail_degrees": [44, 53], "thickness_Å": 10.1, "gauche_bonds_within_the_cell's_tails": 0, "each_molecule's_bonds_to_the_face_Å": ["O–Zr 2.18, O–Zr 2.22", "O–Zr 2.18, O–Zr 2.25"], "packings_relaxed_with_the_potential": 236, "DFT's_other_packings_above_it_eV_per_molecule": [0.13]}, {"molecules_per_nm²": 3.18, "area_per_molecule_Å²": 31.4, "molecules_in_the_cell": 1, "k_points": "6×10", "energy_of_the_equation_per_molecule_eV": {"rev-vdW-DF2": -4.45, "r²SCAN+rVV10": -4.77, "optB88-vdW": -4.93, "BEEF-vdW": -4.07}, "energy_per_area_in_rev-vdW-DF2_eV_per_nm²": -14.2, "change_of_work_function_eV": {"rev-vdW-DF2": 0.17, "r²SCAN+rVV10": 0.29, "optB88-vdW": 0.21, "BEEF-vdW": 0.24}, "work_function_of_the_clean_slab_eV": {"rev-vdW-DF2": 2.73, "r²SCAN+rVV10": 2.28, "optB88-vdW": 2.7, "BEEF-vdW": 2.71}, "tilt_of_each_tail_degrees": [56], "thickness_Å": 9.1, "gauche_bonds_within_the_cell's_tails": 0, "each_molecule's_bonds_to_the_face_Å": ["O–Zr 2.19, O–Zr 2.24"], "packings_relaxed_with_the_potential": 240, "DFT's_other_packings_above_it_eV_per_molecule": [0.08, 0.12]}], "between_the_densities": {"molecules_per_nm²_with_the_lowest_energy_per_molecule": {"rev-vdW-DF2": 3.18, "r²SCAN+rVV10": 4.77, "optB88-vdW": 4.77, "BEEF-vdW": 3.18}, "one_density_is_within_0.05_eV_of_the_lowest_in_every_method": true, "energy_of_each_added_molecule_eV": {"from 3.18 to 3.82 per nm²": {"rev-vdW-DF2": -4.3, "r²SCAN+rVV10": -4.7, "optB88-vdW": -4.9, "BEEF-vdW": -3.5}, "from 3.82 to 4.77 per nm²": {"rev-vdW-DF2": -4.5, "r²SCAN+rVV10": -4.8, "optB88-vdW": -5.1, "BEEF-vdW": -4.2}}, "note": "An added molecule's energy is a small difference between two layers, which magnifies their errors several times."}, "structure_of_one_layer": {"molecules_per_nm²": 4.77, "cell_Å": [[4.488, 0.898, 0.0], [-0.898, 4.488, 0.0], [0.0, 0.0, 42.0]], "atoms_Å": ["Zr -0.45 2.24 1.00 held", "N 1.80 2.69 1.00 held", "Zr 1.80 2.69 3.29 held", "N -0.45 2.24 3.29 held", "Zr -0.45 2.24 5.58", "N 1.80 2.69 5.64", "Zr 1.79 2.69 7.91", "N 2.23 0.46 7.82", "Zr 2.24 0.45 1.00 held", "N 0.00 0.00 1.00 held", "Zr 0.00 0.00 3.29 held", "N 2.24 0.45 3.29 held", "Zr 2.24 0.45 5.57", "N -0.00 -0.00 5.65", "Zr 0.00 -0.00 7.92", "N -0.43 2.23 7.85", "O -1.08 4.24 10.15", "P -1.65 3.01 10.89", "O -2.52 2.09 10.02", "O -0.48 2.12 11.50", "C -2.60 3.57 12.30", "C -1.80 4.08 13.51", "C -2.73 4.64 14.59", "C -1.98 5.22 15.79", "C -2.91 5.77 16.87", "C -2.18 6.37 18.06", "C -3.11 6.90 19.15", "C -2.37 7.49 20.35", "H -0.29 1.29 10.95", "H -3.25 2.72 12.59", "H -3.28 4.36 11.92", "H -1.10 4.87 13.19", "H -1.19 3.25 13.92", "H -3.42 3.84 14.93", "H -3.37 5.42 14.14", "H -1.30 6.02 15.44", "H -1.33 4.44 16.23", "H -3.57 6.55 16.42", "H -3.59 4.97 17.21", "H -1.50 5.61 18.50", "H -1.52 7.19 17.72", "H -3.77 6.08 19.49", "H -3.78 7.66 18.72", "H -3.07 7.86 21.12", "H -1.72 8.33 20.05", "H -1.72 6.73 20.83"]}, "run_times": ["rev-vdW-DF2 relaxation of a molecule in VASP, with the learned potential PET-MAD-S choosing the steps, 4 runs (31 atoms): 406 to 775 s each on 32 vCPUs (AMD EPYC).", "single points of a molecule in VASP, in rev-vdW-DF2, optB88-vdW, BEEF-vdW (31 atoms): 419 s on 32 vCPUs (AMD EPYC).", "single points of a molecule in VASP, in r²SCAN+rVV10 (31 atoms): 472 s on 32 vCPUs (AMD EPYC).", "rev-vdW-DF2 relaxation of a molecule in VASP, with the learned potential PET-MAD-S choosing the steps (2 atoms): 160 s on 8 vCPUs (AMD EPYC).", "single points of a molecule in VASP, in rev-vdW-DF2, optB88-vdW, BEEF-vdW (2 atoms): 206 s on 8 vCPUs (AMD EPYC).", "single points of a molecule in VASP, in r²SCAN+rVV10 (2 atoms): 183 s on 8 vCPUs (AMD EPYC).", "search over packings with the learned potential PET-MAD-S and D3, 12 runs (28 to 54 atoms): 121 to 752 s each on 16 vCPUs (AMD EPYC).", "rev-vdW-DF2 relaxation in VASP, with the learned potential PET-MAD-S choosing the steps, 10 runs (16 to 46 atoms): 595 to 1,865 s each on 16 vCPUs (AMD EPYC, Intel Xeon).", "single points in VASP, in rev-vdW-DF2, optB88-vdW, BEEF-vdW, 4 runs (16 to 46 atoms): 1,317 to 4,336 s each on 16 vCPUs (AMD EPYC, Intel Xeon).", "single points in VASP, in r²SCAN+rVV10, 6 runs (16 to 100 atoms): 1,431 to 4,907 s each on 32 vCPUs (AMD EPYC, Intel Xeon).", "single points in VASP, in rev-vdW-DF2, with spin (46 atoms): 799 s on 16 vCPUs (AMD EPYC).", "search over packings with the learned potential PET-MAD-S and D3, 6 runs (64 to 100 atoms): 342 to 844 s each on 32 vCPUs (AMD EPYC, Intel Xeon).", "rev-vdW-DF2 relaxation in VASP, with the learned potential PET-MAD-S choosing the steps, 6 runs (54 to 100 atoms): 476 to 1,696 s each on 32 vCPUs (AMD EPYC, Intel Xeon).", "single points in VASP, in rev-vdW-DF2, optB88-vdW, BEEF-vdW, 2 runs (54 to 100 atoms): 2,317 to 3,372 s each on 32 vCPUs (AMD EPYC).", "single points in VASP, in rev-vdW-DF2, with spin, 2 runs (54 to 100 atoms): 612 to 1,003 s each on 32 vCPUs (Intel Xeon)."]}